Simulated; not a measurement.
{"series": "Local modes of Al_Y–Si_Y in bixbyite Y₂O₃, by charge", "what_changes": "the charge", "about": "These values are gathered from the members' own records, and the series may have further members that aren't given here. A pair of members is compared in the methods that have both. The methods disagree on it if two put it in opposite orders, each by more than any stated margin, and it's otherwise too close to tell if one is within that margin. Signs are counted likewise. A percentage is null where the mean size is within the margin. Agreement between methods doesn't show that they're right.", "quantities": [{"quantity": "the harmonic wavenumber of the highest local vibrational mode of the defect's light atoms and their neighbours, in cm⁻¹", "methods_and_checks": ["Plane-wave PAW DFT in VASP, by finite displacements, in cells of 64 to 224 sites. Each method relaxes the defect itself, on one fixed lattice. A mode counts as local only outside the host's phonon bands, so a defect with none may still vibrate faster than one whose mode lies in a gap between them. Another method's value is for the mode that is highest in r²SCAN, though it may not be that method's own highest. It's r²SCAN's value times their ratio, which may be from a smaller cell or fewer k-points. A small v is a vacancy. For modes of heavier atoms, r²SCAN passed a check against 45 measured lines in semiconductors, with none in an oxide. It found no mode for one. Its harmonic values of the rest were 2.0% off on average and 9% at worst, and its changes between defects in one host were 8% off, with the right sign in 269 of the 270 that were over 3%. HSE06 was about 2% off, and PBEsol and RPBE 3 to 4% too low."], "members": [{"member": "-1", "note": "In r²SCAN it lies 15% above the host's phonon bands. The light atom with the largest share is Si (13%), which is nearest to O at 1.73 Å and O at 1.80 Å. Its form may be metastable in r²SCAN.", "r²SCAN": 714.0, "HSE06": 715.0, "PBEsol": 676.0, "RPBE": 689.0}, {"member": "+1", "note": "In r²SCAN it lies 34% above the host's phonon bands. The light atom with the largest share is Si (45%), which is nearest to O at 1.66 Å and O at 1.68 Å.", "r²SCAN": 831.0, "HSE06": 839.0, "PBEsol": 803.0, "RPBE": 806.0}], "agreement": {"margin": 10.0, "all methods": {"on_each_member's_sign": {"agree": 2, "disagree": 0}, "on_each_pair's_order": {"agree": 1, "disagree": 0}}, "HSE06 against r²SCAN": {"on_each_member's_sign": {"agree": 2, "disagree": 0}, "on_each_pair's_order": {"agree": 1, "disagree": 0}, "mean_difference": 4.5, "mean_absolute_difference_as_percent_of_the_mean_size": 0.6, "mean_absolute_difference_in_changes_between_members_as_percent_of_their_mean_size": 6.0}, "PBEsol against r²SCAN": {"on_each_member's_sign": {"agree": 2, "disagree": 0}, "on_each_pair's_order": {"agree": 1, "disagree": 0}, "mean_difference": -33.0, "mean_absolute_difference_as_percent_of_the_mean_size": 4.3, "mean_absolute_difference_in_changes_between_members_as_percent_of_their_mean_size": 8.5}, "RPBE against r²SCAN": {"on_each_member's_sign": {"agree": 2, "disagree": 0}, "on_each_pair's_order": {"agree": 1, "disagree": 0}, "mean_difference": -25.0, "mean_absolute_difference_as_percent_of_the_mean_size": 3.2, "mean_absolute_difference_in_changes_between_members_as_percent_of_their_mean_size": 0.0}}}]}